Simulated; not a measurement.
{"formula": "Cs5PaS5", "space_group": "C2", "property": "orbital make-up of the electronic states", "method": {"name": "r²SCAN+rVV10, with Löwdin's projections of the states", "program": "our DFT code", "known_error": "In our tests on 61 crystals, our DFT code and VASP agreed within 0.05 eV on a centre and 1 point on a share nine times in ten, but another choice of orbitals often changes a share by 10 to 60% of itself, and typically moves a centre by 0.1 eV, or by 0.3 for an early metal's d and 0.7 for a metal's p."}, "notes": ["Our DFT code projects the states on free atoms' orbitals, made orthogonal by Löwdin's method, and our own script averages over energy, so counts and shares are approximate.", "A shell's centre is the mean energy of the middle 80% of its filled states, over all its element's atoms, and its marks are the means around their 10% and 90% points. Its count includes its share of the bonds, so a formally empty shell has one too.", "Energies are from the valence-band top, and states are counted down to −12 eV, or −17 for Cs 5p, Pa 6d and S 3p. A shell may have gaps between its marks, so its centre is a mean and needn't be a level. Weight in a distant band can pull a mark far out, and the centre too.", "In reality the 5f states of Pa are much changed by spin–orbit coupling and by correlation, which are left out, so their figures are only a rough guide.", "The shares of the highest filled and the lowest empty state are means over any states that are degenerate with them. Those within 0.3 eV can differ, since a flatter band nearby can outweigh that state.", "The rest of the states lies in shells that aren't named, such as most elements' outer s, or in no orbital, as between the atoms. Most metals' empty p shells aren't projected on, so their neighbours' counts and shares take in part of that weight.", "The empty d shell of Cs isn't projected on, so the other atoms' shares take in part of that weight.", "The d shell of Pa is wide enough to take in part of the neighbours' states, so its weight in the filled states can be too high.", "These states are calculated without spin–orbit coupling, which would split Cs 5p.", "The remaining notes are on the crystal's structure and ground state.", "Few compounds of Pa have been made, so a missing competing phase is likelier than usual.", "The gap in r²SCAN+rVV10 is typically 20 to 30% too narrow, by our tests.", "With spin–orbit coupling a gap in r²SCAN+rVV10 is usually too narrow, so it needn't be nearer the real one than the gap without."], "caution": "The crystal's structure or ground state is in some doubt; see the notes after the results.", "values": {"filled_shells": {"Cs 5p": {"electrons_per_atom": 6.0, "centre_eV": -8.13, "lower_mark_eV": -8.6, "upper_mark_eV": -7.8}, "Pa 6d": {"electrons_per_atom": 2.8, "centre_eV": null, "lower_mark_eV": null, "upper_mark_eV": -1.3}, "Pa 5f": {"electrons_per_atom": 1.6, "centre_eV": -0.73, "lower_mark_eV": -2.6, "upper_mark_eV": -0.4}, "S 3p": {"electrons_per_atom": 4.9, "centre_eV": -1.03, "lower_mark_eV": -2.0, "upper_mark_eV": -0.3}}, "shares_within_0.3_eV_of_the_valence_band_top_percent": {"S 3p": 94, "Pa 5f": 1, "the rest": 5}, "shares_within_0.3_eV_of_the_conduction_band_bottom_percent": {"Pa 5f": 89, "S 3p": 5, "Pa 6d": 2, "the rest": 5}, "shares_of_the_highest_filled_state_percent": {"S 3p": 94, "the rest": 5}, "shares_of_the_lowest_empty_state_percent": {"Pa 5f": 92, "the rest": 8}}, "structure": {"cell": {"a": 15.334, "b": 6.575, "c": 8.933, "beta": 110.38}, "sites": [["Cs", "2a", 0, 0, 0], ["Cs", "4c", 0.168, 0.6192, 0.3171], ["Cs", "4c", 0.2014, 0.6504, 0.8081], ["Pa", "2b", 0, 0.183, 0.5], ["S", "2b", 0, 0.5745, 0.5], ["S", "4c", 0.129, 0.1212, 0.3757], ["S", "4c", 0.1292, 0.1536, 0.7861]], "relaxed_in": "r²SCAN+rVV10", "starting_structure": "a guess, made by putting other elements into another crystal's structure, and relaxing or resizing it with learned potentials"}, "ground_state": {"method": "r²SCAN+rVV10", "program": "our DFT code", "energy_above_hull_meV_per_atom": 5, "magnetic_order": "none"}, "notes_on_the_results": {"notes": ["Part of Pa 6d lies far down, among the s bands, which pull its lower mark down to −11.0 eV, and can pull its centre too, which comes out at −3.17 eV, so neither is given as a value.", "The highest energy at which Cs 5p holds most of the states is −7.74 eV, and the next band begins 5.55 eV above that.", "The remaining notes are on the crystal's structure and ground state.", "The crystal's relaxation moved far from the starting structure."]}, "run_times": {"this_property": ["Our DFT code, r²SCAN+rVV10 single point with density of states (11 atoms, 75 k-points, 700-point k-mesh for the density of states): 3.2 min on 16 vCPUs (Intel Xeon)."]}}